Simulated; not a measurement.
{"formula": "Mg2NiIr3Ge4", "space_group": "P-4m2", "property": "Bader charges", "method": {"name": "r²SCAN, with Bader's analysis of the density", "program": "our DFT code", "known_error": "In our tests on over 100 crystals, our DFT code's and VASP's mean charges of an element differed by 0.01 e in the median, and by about 0.3 e at most, in perchlorates, where our DFT code's match a calculation with all the electrons."}, "notes": ["Sites are numbered by element in the order of the structure's list, and are given only where an element's atoms differ by 0.05 e or more.", "A Bader charge is not an oxidation state: in a salt it's usually smaller, and in an alloy it also counts how the atoms share the space.", "Our own script averages the atoms' charges, and gives any maximum of the density on a bond between two like atoms of a non-metal or metalloid to those atoms.", "Electrons between the atoms, as in an electride, count as an atom's unless the density has a maximum there.", "The values leave out spin–orbit coupling."], "values": {"mean_charges_e": {"Mg": 1.64, "Ni": -0.09, "Ir": -1.41, "Ge": 0.26}, "charges_of_unlike_sites_e": {"Ir1": -1.07, "Ir2": -1.59, "Ge1": 0.57, "Ge2": 0.56, "Ge3": -0.04}, "mean_basin_volumes_Å3": {"Mg": 6.5, "Ni": 13.3, "Ir": 25.1, "Ge": 15.5}}, "structure": {"cell": {"a": 3.898, "c": 10.78}, "sites": [["Mg", "2g", 0, 0.5, 0.242], ["Ni", "1a", 0, 0, 0], ["Ir", "1b", 0.5, 0.5, 0], ["Ir", "2g", 0, 0.5, 0.6418], ["Ge", "1c", 0.5, 0.5, 0.5], ["Ge", "1d", 0, 0, 0.5], ["Ge", "2g", 0, 0.5, 0.867]], "relaxed_in": "r²SCAN", "starting_structure": "a guess, made by putting other elements into a known structure and scaling its cell"}, "ground_state": {"method": "r²SCAN", "program": "our DFT code", "energy_above_hull_meV_per_atom": 109, "magnetic_order": "none"}, "run_times": {"this_property": ["Our DFT code, r²SCAN single point with Bader charges (10 atoms, 588 k-points): 50 s on 4 vCPUs (AMD EPYC)."]}}